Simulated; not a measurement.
{"title": "Electromigration barriers: the Si antisite with a vacancy in CoSi2", "crystal": {"formula": "CoSi2", "structure": "fluorite", "space group": "Fm-3m (225)", "r²SCAN conventional cell's edges in Å, and its angles": [5.316, 5.316, 5.316, 90.0, 90.0, 90.0]}, "method": "Plane-wave PAW DFT in our DFT code, in a periodic cell of 96 sites, at the perfect crystal's lattice at 0 K, with no spin–orbit coupling or zero-point energy. The learned potential PET-MAD proposed the starting structures, and gives none of the values. Structures and vibrations are r²SCAN's, with collinear spin in a defect's cell, started on its Co, with 0.25 eV of Gaussian smearing and k-points about 0.21 Å⁻¹ apart. Energies are single points on an interpolated mesh that is three times as fine, extrapolated from 0.15 eV of smearing to none, each with a search for lower electronic and magnetic states at 0.42 Å⁻¹. PBEsol and RPBE take those structures, scaled to their own volumes of the crystal. The smooth cutoff's middle is 510 eV in r²SCAN and 390 eV in the others. Each energy is corrected to zero pressure, by r²SCAN's stress and bulk modulus.", "lab_check": "This method missed its lab check. The main method differed from the measured values of 12 energies of vacancies' formation and migration by 12% on average; 5 elements' activation energies of self-diffusion by 3% on average; 5 elements' diffusion coefficients at high temperatures by a factor of 6.9 on average (all too low); 7 tracers' activation energies in compounds by 27% on average (5 too high); and 4 tracers' diffusion coefficients in compounds by a factor of 110 on average (all too low). Those are in Al, Co, Cu, Mo, MoSi2, Ni2Si, Ni3Al, NiAl, TiAl and W, and we found no firm value for Ru, Rh or Ir. Only the compounds' tracers were outside our limits. Compounds were taken as exactly stoichiometric, though a slight excess of one element can move their energies by more than these misses.", "our_tests": "In r²SCAN, in five or six crystals of high symmetry, cells of over twice the size moved 24 single defects' formation energies by 2% on average (0.13 eV at most), and 10 vacancies' barriers by 2% (0.08 eV). One of those cells' 9 searches for an interstitial missed its lowest form, by 0.2 eV. Denser k-points moved such energies by under 1% on average, and prefactors by up to threefold. A second search, on another potential, repeated 20 of 20 defects' barriers, and VASP's single points differed on 13 by under 1% on average (0.04 eV at most). A search can still miss a lower form or route. ", "about": "As this defect travels it carries 2 Co atoms the other way and 1 Si atom with it. A migration barrier is the highest saddle of the lowest route found on which the defect advances without end, over the lowest form that has the same atoms, which needn't lie on that route. How much it carries depends on its number too, so the activation energy adds its formation energy, with atoms taken from or given to the bulk. That is an effective energy at 300 °C, with the chemical potentials that the bulk's single defects set at the exact composition. Rates are from classical harmonic transition-state theory, with the forms in equilibrium with each other, and are poor for barriers under about 0.15 eV. All methods use r²SCAN's vibrations of all the free atoms, in which any mode under 1.0 THz counts as that, but for a saddle's unstable one. Diffusion is that of a walk on the listed hops. A hop with no prefactor of its own takes that of r²SCAN's limiting one, and a form with no vibrations of its own takes the entropy of r²SCAN's lowest. The walk's count of parallel paths can be threefold off. The temperatures stand for a working chip, an accelerated test and the hottest step in making its wiring, at zero pressure. The current's force isn't calculated here. Lengths are in Å, volumes in Å³, charges in e and moments in μB. Bader charges are rough, and are left out where the program found their basins unstable.", "search": {"about": "The potential tried hops of near atoms of either element into an empty site, and of two in a chain where one alone fell back. The defect had to stay within about 5 Å across, with at most three further misplaced atoms or empty sites. It sought no saddle over 7 eV. r²SCAN screened the likely hops by single points, and refined the lowest routes by climbing-image elastic bands.", "on the potential": {"forms": 9, "elastic bands": 22}, "in r²SCAN": {"single points": 6, "relaxations": 3, "elastic bands": 3}}, "effective formation energy of its lowest form, eV": {"r²SCAN": 1.58, "PBEsol": 1.38, "RPBE": 1.42, "spread": "0.20 eV, or 14% of their mean size"}, "binding energy of form 1 against its parts far apart (Co vacancy and Si on Co's site), in eV, positive if bound": {"r²SCAN": -0.2, "PBEsol": -0.15, "RPBE": -0.13}, "supercell": [[0.0, 10.6311, 0.0], [0.0, 0.0, 10.6311], [10.6311, 0.0, 0.0]], "perfect crystal, in r²SCAN": {"Si": {"mean Bader charge": 0.58, "mean Bader volume": 12.1}, "Co": {"mean Bader charge": -1.16, "mean Bader volume": 13.4}}, "forms, with energies over each method's lowest": [{"form": 1, "energy, eV": {"r²SCAN": 0.0, "PBEsol": 0.0, "RPBE": 0.0}, "in r²SCAN": {"parts": [{"part": "Co vacancy", "neighbours": {"Si": "2 at 2.10, 2 at 2.27, 4 at 2.31"}, "neighbours in the perfect cell": {"Si": "8 at 2.30"}, "neighbours' mean Bader charges": {"Si": 0.39}}, {"part": "Si on Co's site", "neighbours": {"Si": "6 at 2.44, 2 at 2.47"}, "Bader charge": -0.69, "Bader volume": 15.8}], "the parts' distances from each other, from an antisite's lattice site": [3.76], "structure": {"elements, in order": "Si65Co30", "positions": [[6.7864, 1.4714, 1.2667], [9.31, 3.9948, 4.0041], [9.2722, 3.9569, 1.3263], [1.3316, 6.6472, 3.9861], [9.2996, 1.3222, 3.9932], [1.33, 3.9828, 6.6437], [1.3228, 1.3286, 1.3434], [4.0062, 3.9733, 3.9661], [3.9725, 4.0078, 1.3254], [6.651, 6.6402, 3.9894], [6.644, 6.6382, 1.3434], [9.2887, 9.3219, 3.9662], [9.3232, 9.2882, 1.3255], [1.3242, 1.3356, 3.9894], [4.0047, 1.3385, 3.9885], [6.6376, 3.9842, 6.6375], [6.6376, 3.9843, 3.9933], [9.2981, 6.6455, 6.6437], [9.2982, 6.6456, 3.9875], [1.3256, 9.301, 6.6405], [6.6475, 1.332, 6.6363], [9.2723, 3.9567, 9.3047], [9.3102, 3.9945, 6.6269], [1.3053, 6.6209, 9.3078], [9.3386, 1.3524, 9.3003], [1.3336, 3.9896, 1.337], [1.3053, 6.621, 1.3233], [3.9872, 9.3027, 4.0129], [3.8866, 9.2024, 1.4211], [6.6474, 1.332, 3.9947], [1.3298, 3.9827, 3.9873], [3.9855, 6.6415, 6.6404], [3.9854, 6.6415, 3.9905], [6.654, 9.3204, 6.6426], [6.6538, 9.3203, 3.9886], [9.2996, 1.3222, 6.6379], [1.3245, 1.3354, 6.6416], [3.9724, 4.0077, 9.3055], [4.0062, 3.9734, 6.6649], [6.6442, 6.6381, 9.2875], [6.6511, 6.6399, 6.6417], [9.3232, 9.2881, 9.3057], [9.2887, 9.3219, 6.6651], [1.3227, 1.3284, 9.2878], [3.8993, 1.3989, 9.2298], [6.6679, 4.023, 1.3309], [6.6675, 4.023, 9.2999], [9.3054, 6.649, 1.337], [9.3053, 6.6489, 9.2941], [1.299, 9.3075, 1.3246], [1.3256, 9.3011, 3.9907], [4.0045, 1.3384, 6.6426], [1.3315, 6.6473, 6.645], [3.8867, 9.2022, 9.21], [3.9872, 9.3028, 6.6183], [6.7858, 1.4705, 9.3636], [1.3336, 3.9898, 9.294], [3.9919, 6.6145, 1.3244], [3.9919, 6.6146, 9.3066], [6.7149, 9.2143, 1.401], [6.7148, 9.2144, 9.23], [9.3385, 1.3523, 1.3307], [1.2989, 9.3075, 9.3066], [3.8989, 1.399, 1.4013], [5.2905, -0.0251, 0.0002], [7.9542, 0.0452, 2.584], [-0.0248, 0.0349, -0.0001], [2.6547, 2.6511, 0.0], [5.3505, 5.2908, -0.0001], [7.9667, 7.97, 0.0001], [2.6637, -0.0006, 2.6562], [5.3606, 2.6388, 2.5844], [7.9784, 5.2992, 2.6505], [5.3268, 0.0114, 5.3156], [7.9709, 2.6555, 5.3155], [7.9542, 0.0453, 8.047], [-0.0492, 5.2661, -0.0001], [2.6466, 7.9621, 0.0001], [-0.0167, 2.6631, 2.6505], [2.6594, 5.3121, 2.657], [5.3149, 7.9795, 2.6558], [-0.0101, -0.0014, 5.3156], [2.6761, 2.6584, 5.3155], [5.3139, 5.3058, 5.3154], [7.9738, 7.9919, 5.3155], [2.6638, -0.0006, 7.975], [5.3604, 2.6389, 8.0464], [7.9784, 5.2988, 7.9806], [-0.0035, 7.975, 2.6572], [0.0051, 5.3207, 5.3156], [2.6579, 7.9737, 5.3155], [-0.0164, 2.6629, 7.9806], [2.6594, 5.3123, 7.9739], [5.315, 7.9795, 7.9752], [-0.0036, 7.9749, 7.9741]]}}}, {"form": 2, "energy, eV": {"r²SCAN": 0.87, "PBEsol": 0.96, "RPBE": 0.7}, "in r²SCAN": {"parts": ["Si vacancy", "Si on Co's site", "Si on Co's site"], "the parts' distances from each other, from an antisite's lattice site": [2.3, 2.3, 3.76]}}, {"form": 3, "energy, eV": {"r²SCAN": 1.76, "PBEsol": 1.62, "RPBE": 1.4}, "in r²SCAN": {"parts": ["Co vacancy", "Si on Co's site", "Si on Co's site", "Co on Si's site"], "the parts' distances from each other, from an antisite's lattice site": [3.76, 3.76, 2.3, 3.76, 2.3, 2.3]}}], "hops, with energies likewise": [{"hop": 1, "from form": 2, "to form": 1, "moves": ["Si goes 1.8 Å along about ⟨11-1⟩, from Co's site to Si's site"], "saddle, eV": {"r²SCAN": 0.93, "PBEsol": 0.96, "RPBE": 0.76}}, {"hop": 2, "from form": 3, "to form": 2, "moves": ["Co goes 2.18 Å along about ⟨1-11⟩, from Si's site to Co's site"], "saddle, eV": {"r²SCAN": 2.11, "PBEsol": 2.03, "RPBE": 1.79}, "r²SCAN Vineyard prefactor from form 1, THz": 1.9}, {"hop": 3, "from form": 3, "to form": 3, "moves": ["Si goes 1.85 Å along about ⟨1-11⟩, from Co's site to Si's site", "Si goes 1.85 Å along about ⟨111⟩, from Si's site to Co's site"], "saddle, eV": {"r²SCAN": 2.16, "PBEsol": 2.04, "RPBE": 1.74}, "r²SCAN Vineyard prefactor from form 1, THz": 4.0}], "directions": {"in any direction": {"the hops in one period of r²SCAN's route, each in some orientation and sense": [3, 2, 1, 1, 2, 3, 2, 1, 1, 2], "limiting hop": {"r²SCAN": 3, "PBEsol": 3, "RPBE": 2}, "migration barrier, eV": {"r²SCAN": 2.16, "PBEsol": 2.04, "RPBE": 1.79, "spread": "0.38 eV, or 19% of their mean size"}, "activation energy, with its formation, eV": {"r²SCAN": 3.74, "PBEsol": 3.42, "RPBE": 3.21, "spread": "0.54 eV, or 16% of their mean size"}, "r²SCAN migration volume": 3.3, "rates": {"r²SCAN unstable mode, i THz": 2.6, "r²SCAN Vineyard prefactor from form 1, in the fixed cell, THz": 4.0, "prefactor with thermal expansion, as used, THz": 16.0, "prefactor in a method with another limiting hop or lowest form, from r²SCAN's vibrations of those, with thermal expansion, as used, THz": {"RPBE": 8.5}, "log10 of the passages over one such saddle each way, per second, over the number of defects in the lowest form": {"100 °C": {"r²SCAN": -16.0, "PBEsol": -14.4, "RPBE": -11.2, "spread": 4.8}, "300 °C": {"r²SCAN": -5.8, "PBEsol": -4.8, "RPBE": -2.8, "spread": 3.0}, "400 °C": {"r²SCAN": -3.0, "PBEsol": -2.1, "RPBE": -0.4, "spread": 2.6}}}, "log10 of the defect's own diffusion coefficient at 300 °C, in cm²/s": {"r²SCAN": -21.9, "PBEsol": -21.1, "RPBE": -18.9}, "limiting saddle, in r²SCAN": {"moving atoms": [{"element": "Si", "off the straight line": 0.02, "neighbours": {"Co": "1 at 2.20", "Si": "2 at 2.33, 2 at 2.52, 1 at 2.61, 1 at 2.73"}, "Bader charge": -0.1, "Bader volume": 14.9}, {"element": "Si", "off the straight line": 0.02, "neighbours": {"Co": "1 at 2.20", "Si": "2 at 2.33, 2 at 2.52, 1 at 2.61, 1 at 2.73"}, "Bader charge": -0.1, "Bader volume": 14.9}], "structure": {"elements, in order": "Si65Co30", "positions": [[7.9643, 2.6735, 0.009], [9.3122, 3.9826, 4.009], [9.3877, 4.0659, 1.3879], [1.3286, 6.6456, 3.9982], [9.3278, 1.3238, 4.0276], [1.3212, 4.0035, 6.6521], [1.3463, 1.3281, 1.3298], [3.9566, 4.0118, 4.0167], [3.9513, 4.0013, 1.3496], [6.6556, 6.6306, 3.9779], [6.6404, 6.5772, 1.3329], [9.342, 9.2505, 4.029], [9.4212, 9.1987, 1.2729], [1.3448, 1.3295, 3.9883], [3.9555, 1.3507, 4.0178], [6.6446, 3.9653, 6.6294], [6.6237, 4.0013, 4.022], [9.3115, 6.6397, 6.6457], [9.3033, 6.616, 3.9883], [1.3297, 9.2895, 6.6436], [6.6435, 1.3281, 6.627], [9.3956, 4.082, 9.2088], [9.2857, 3.9747, 6.6087], [1.3276, 6.6397, 9.2929], [9.3828, 1.2836, 9.2216], [1.3439, 3.9653, 1.3287], [1.3266, 6.6494, 1.3252], [3.9977, 9.304, 3.9756], [3.8722, 9.2119, 1.3889], [6.6113, 1.347, 3.8858], [1.3165, 3.9687, 3.9664], [3.9751, 6.6456, 6.6447], [4.0296, 6.6714, 3.9437], [6.6447, 9.3099, 6.6418], [6.5844, 9.2119, 4.1011], [9.3012, 1.3285, 6.6477], [1.324, 1.3064, 6.6493], [3.9644, 3.9826, 9.2922], [4.0069, 3.9687, 6.6568], [6.6305, 6.6443, 9.316], [6.6481, 6.6494, 6.6467], [9.2927, 9.2895, 9.3117], [9.3001, 9.3076, 6.6743], [1.3257, 1.3285, 9.3032], [3.9457, 1.3238, 9.2766], [6.5462, 3.984, 1.4271], [6.5854, 4.0659, 9.2167], [9.2884, 6.6443, 1.3428], [9.2584, 6.6956, 9.346], [1.3315, 9.3099, 1.3286], [1.3582, 9.3087, 3.9843], [3.985, 1.3295, 6.6285], [1.33, 6.6554, 6.6433], [3.9443, 9.2505, 9.2624], [3.989, 9.3087, 6.6151], [6.5695, 1.2282, 9.3552], [1.3646, 3.9746, 9.3187], [3.9954, 6.6306, 1.3177], [3.985, 6.616, 9.3011], [7.5333, 10.194, 2.2188], [6.7004, 9.1987, 9.1832], [9.2492, 1.2282, 1.4038], [1.299, 9.3076, 9.3043], [4.0875, 1.3471, 1.362], [5.7544, -0.437, 0.4399], [6.6896, 1.3633, 1.2837], [-0.0332, 0.0238, 0.0249], [2.7077, 2.603, 0.012], [5.3164, 5.2687, -0.0037], [7.8822, 8.0365, 0.0911], [2.6816, 0.0163, 2.6339], [5.2468, 2.7164, 2.7265], [7.977, 5.2687, 2.6569], [5.3395, 0.0163, 5.2917], [7.9613, 2.603, 5.2656], [7.9484, 0.0238, 8.0065], [-0.0042, 5.3238, -0.0049], [2.6479, 7.9774, -0.019], [-0.0582, 2.5996, 2.6333], [2.6444, 5.3367, 2.657], [5.3969, 8.0238, 2.5764], [-0.0152, -0.0112, 5.3023], [2.6306, 2.6654, 5.3427], [5.3163, 5.3368, 5.329], [7.9923, 7.9774, 5.3254], [2.6709, -0.0112, 7.9885], [5.34, 2.5996, 8.0315], [7.9782, 5.3238, 7.9775], [0.0085, 7.9783, 2.6763], [0.0026, 5.3072, 5.3116], [2.6827, 7.9771, 5.2906], [0.0026, 2.6685, 7.9708], [2.6618, 5.3072, 7.9707], [5.297, 7.9783, 7.9648], [-0.0227, 7.9757, 7.996]]}}}}, "for reference, copper's vacancy, calculated alike": {"migration barrier, eV": {"r²SCAN": 0.81, "PBEsol": 0.82, "RPBE": 0.69}, "activation energy, with its formation, eV": {"r²SCAN": 1.96, "PBEsol": 2.07, "RPBE": 1.68}}, "run_times": ["r²SCAN relaxation of the crystal, and its stresses in each functional, in our DFT code (3 atoms): 21 s on 16 vCPUs (AMD EPYC).", "r²SCAN relaxation in our DFT code (96 atoms): 10 s on one H200.", "r²SCAN single point, with a search for lower electronic states, in our DFT code, 7 runs (95 to 96 atoms): 18 to 56 s each on one H200.", "PBEsol single point, with a search for lower electronic states, in our DFT code, 7 runs (95 to 96 atoms): 12 to 17 s each on one H200.", "RPBE single point, with a search for lower electronic states, in our DFT code, 7 runs (95 to 96 atoms): 13 to 19 s each on one H200.", "r²SCAN vibrations in our DFT code, 5 runs (95 to 96 atoms): 16 to 1,062 s each on one H200.", "search for forms and paths on a learned potential (95 atoms): 475 s on 16 vCPUs (AMD EPYC).", "r²SCAN single points on proposed structures in our DFT code (95 atoms): 407 s on 16 vCPUs (AMD EPYC).", "r²SCAN relaxation in our DFT code, 3 runs (95 atoms): 92 to 160 s each on 16 vCPUs (AMD EPYC).", "r²SCAN climbing-image elastic band in our DFT code, 3 runs (95 atoms): 42 to 61 s each on one H200."]}